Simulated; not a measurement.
{"material": "amorphous Si₆₉Ta₃₁ oxynitride with 29% N", "family": "silicate, aluminate and oxynitride glasses", "design": {"Al": 0, "Mg": 0, "Sr": 0, "La": 0, "Y": 0, "Sc": 0, "Ta": 31, "Ti": 0, "nitrogen": 29}, "nominal_atomic_percent": {"Si": 23.94, "Ta": 10.76, "O": 46.37, "N": 18.94}, "method": "One small cell of this glass, which a learned potential quenched from the melt. r²SCAN in the DFT code relaxed the atoms without spin, in a cell whose volume the potential had set, and HSE06 was run on the result. A gap lies between a cell's highest filled and lowest empty levels at Γ, so tail and defect states count. The formation energy is from the elements' crystals and O₂ and N₂ molecules, with no correction. The quench is many orders of magnitude faster than any real melt's, and the glass has no hydrogen or pores, so a deposited film may be denser or lighter. This composition may crystallise, unmix or lose nitrogen when it is really melted.", "check_against_measurements": "None of these values has been checked against measurements.", "atoms_in_the_cell": {"N": 15, "O": 38, "Si": 19, "Ta": 9}, "shows_crystalline_order": false, "formation_energy_ev_per_atom": -2.299, "r2scan_gap_ev": 2.974, "hse06_gap_ev": 3.868, "relaxation": {"converged": true, "steps": 8, "energy_change_ev": -0.292, "largest_force_left_ev_per_angstrom": 0.052}, "structure_from_the_learned_potential": {"cubic_cell_side_angstrom": 10.505, "positions_angstrom": {"N": [[9.799, 3.041, 2.44], [3.915, 5.508, 7.282], [7.08, 2.643, 3.31], [4.297, 10.326, 7.19], [7.666, 8.807, 3.937], [2.378, 9.821, 4.549], [2.484, 2.222, 5.884], [7.564, 6.532, 9.773], [7.539, 2.49, 8.277], [8.439, 1.663, 0.856], [1.856, 7.056, 3.533], [3.236, 8.128, 7.492], [5.941, 7.685, 7.847], [7.179, 9.396, 9.904], [4.025, 9.304, 10.164]], "O": [[4.801, 8.991, 2.596], [6.267, 7.704, 1.293], [6.244, 6.149, 4.104], [10.075, 2.536, 6.801], [5.136, 8.501, 5.341], [1.577, 7.455, 0.768], [6.324, 4.881, 7.922], [6.065, 5.114, 1.396], [0.392, 2.467, 10.42], [9.512, 9.796, 5.806], [8.957, 0.647, 3.534], [8.992, 4.335, 0.152], [1.488, 6.472, 6.235], [0.357, 4.865, 4.453], [4.588, 2.851, 2.231], [2.373, 0.921, 9.624], [2.837, 3.398, 0.049], [10.426, 8.972, 3.549], [9.176, 0.356, 8.606], [5.966, 0.582, 2.014], [1.669, 2.975, 8.222], [0.987, 8.783, 8.951], [0.545, 5.336, 1.946], [8.581, 5.188, 3.332], [8.03, 3.914, 5.892], [4.943, 6.152, 9.863], [5.438, 3.474, 9.918], [9.165, 4.728, 8.125], [5.762, 0.908, 10.066], [1.91, 6.295, 8.878], [2.917, 4.845, 4.762], [8.747, 8.258, 7.979], [5.349, 3.837, 5.027], [1.118, 0.401, 7.293], [4.806, 1.21, 4.306], [10.078, 6.625, 9.788], [4.843, 2.776, 7.448], [3.233, 5.527, 1.637]], "Si": [[1.641, 5.806, 4.753], [6.279, 6.363, 0.391], [2.605, 6.585, 7.442], [8.492, 1.906, 2.634], [7.364, 8.041, 8.871], [10.075, 4.605, 3.048], [1.852, 6.324, 1.927], [8.938, 5.513, 9.54], [1.139, 2.054, 6.977], [9.61, 2.949, 0.726], [9.061, 9.667, 4.192], [1.851, 2.44, 9.744], [5.275, 6.093, 8.215], [4.777, 8.635, 6.924], [5.609, 1.799, 2.988], [6.038, 3.329, 8.414], [8.726, 3.375, 7.299], [1.452, 8.67, 3.869], [1.008, 7.295, 9.756]], "Ta": [[3.867, 3.821, 6.121], [6.032, 8.02, 3.676], [7.569, 0.921, 9.738], [4.402, 4.137, 0.888], [5.567, 9.62, 0.741], [3.487, 0.529, 5.468], [7.108, 4.401, 4.331], [10.04, 9.636, 7.618], [2.983, 9.803, 8.731]]}}, "structure_relaxed_by_dft": {"cubic_cell_side_angstrom": 10.505, "positions_angstrom": {"N": [[9.821, 3.02, 2.404], [3.914, 5.506, 7.291], [7.095, 2.672, 3.309], [4.262, 10.318, 7.176], [7.614, 8.815, 3.9], [2.322, 9.774, 4.645], [2.514, 2.177, 5.882], [7.543, 6.523, 9.756], [7.564, 2.503, 8.299], [8.45, 1.657, 0.823], [1.84, 7.041, 3.523], [3.234, 8.118, 7.549], [5.947, 7.688, 7.854], [7.185, 9.41, 9.891], [4.058, 9.307, 10.142]], "O": [[4.789, 9.023, 2.555], [6.25, 7.713, 1.283], [6.251, 6.135, 4.064], [10.08, 2.554, 6.803], [5.075, 8.471, 5.344], [1.609, 7.442, 0.748], [6.334, 4.881, 7.936], [6.061, 5.126, 1.397], [0.388, 2.543, 10.335], [9.44, 9.817, 5.796], [8.959, 0.635, 3.494], [8.948, 4.342, 0.161], [1.494, 6.517, 6.209], [0.392, 4.835, 4.435], [4.614, 2.835, 2.201], [2.379, 0.957, 9.604], [2.866, 3.438, 10.499], [10.386, 8.918, 3.586], [9.163, 0.341, 8.558], [6.087, 0.566, 2.064], [1.711, 3.004, 8.16], [0.971, 8.788, 8.971], [0.535, 5.339, 1.918], [8.615, 5.135, 3.359], [8.054, 3.949, 5.898], [4.936, 6.121, 9.875], [5.489, 3.464, 9.952], [9.186, 4.75, 8.134], [5.792, 0.93, 10.172], [1.834, 6.267, 8.84], [2.918, 4.831, 4.834], [8.764, 8.253, 7.986], [5.374, 3.828, 5.074], [1.095, 0.412, 7.29], [4.801, 1.201, 4.284], [10.067, 6.625, 9.861], [4.835, 2.797, 7.512], [3.217, 5.494, 1.679]], "Si": [[1.653, 5.8, 4.757], [6.272, 6.369, 0.392], [2.597, 6.586, 7.446], [8.489, 1.897, 2.596], [7.374, 8.041, 8.869], [10.108, 4.576, 3.031], [1.848, 6.317, 1.911], [8.928, 5.524, 9.555], [1.142, 2.045, 6.96], [9.609, 2.954, 0.69], [9.018, 9.669, 4.186], [1.869, 2.487, 9.695], [5.28, 6.092, 8.221], [4.754, 8.625, 6.94], [5.637, 1.792, 2.981], [6.054, 3.342, 8.439], [8.74, 3.4, 7.306], [1.42, 8.64, 3.92], [0.994, 7.293, 9.751]], "Ta": [[3.896, 3.8, 6.147], [5.982, 8.031, 3.686], [7.549, 0.918, 9.718], [4.418, 4.144, 0.88], [5.562, 9.62, 0.778], [3.49, 0.509, 5.457], [7.121, 4.44, 4.328], [10.027, 9.636, 7.59], [2.97, 9.831, 8.747]]}}, "run_times": ["a learned potential's quench at 7 K/ps in LAMMPS, 4 melts to a run, 4 runs (398 to 403 atoms): 5,296 to 5,551 s each on 4 vCPUs (AMD EPYC).", "a learned potential's quench of 6 small cells in LAMMPS (81 atoms): 246 s on 4 vCPUs (AMD EPYC).", "r²SCAN relaxation, 6 runs (80 to 81 atoms): 41 to 74 s each on 16 vCPUs (AMD EPYC, Intel Xeon).", "r²SCAN single point, 6 runs (80 to 81 atoms): 7 to 19 s each on 16 vCPUs (AMD EPYC, Intel Xeon).", "HSE06 single point, 6 runs (80 to 81 atoms): 15 to 20 s each on 16 vCPUs (AMD EPYC)."]}